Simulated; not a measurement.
{"title": "A molecule breaks one of a surface atom's bonds (the etchant: HBr; the proton's relay: none; the surface: Si(110), with one H on each top Si atom; the site: 1; the bond: to *Si (a back bond); the atom's end groups: Br₃; the atom's bonds to the solid: 1; the earlier steps: 2 × HBr)", "sort": "a molecule breaks one of a surface atom's bonds", "series": [{"series": "A molecule breaks one of a surface atom's bonds (the proton's relay: none; the surface: Si(110), with one H on each top Si atom; the site: 1; the bond: to *Si (a back bond); the atom's end groups: Br₃; the atom's bonds to the solid: 1; the earlier steps: 2 × HBr)", "what_changes": "the etchant", "here": "HBr"}, {"series": "A molecule breaks one of a surface atom's bonds (the etchant: HBr; the proton's relay: none; the atom's end groups: Br₃; the atom's bonds to the solid: 1; the earlier steps: 2 × HBr; the kind of bond: one to the solid)", "what_changes": "the surface and its site", "here": "Si(110), with one H on each top Si atom; site 1; (*Si)SiBr₃; bond to *Si (a back bond)"}, {"series": "A molecule breaks one of a surface atom's bonds (the etchant: HBr; the proton's relay: none; the surface: Si(110), with one H on each top Si atom; the site: 1; the atom's end groups at first: Br; the kind of bond: one to the solid; the earlier steps' gas: HBr)", "what_changes": "the number of earlier steps on that atom, and where an atom has unlike bonds the one that breaks", "here": "2, (*Si)SiBr₃, bond to *Si (a back bond)"}, {"series": "A molecule breaks one of a surface atom's bonds (the etchant: HX; the proton's relay: none; the surface: Si(110), with one H on each top Si atom; the site: 1; the bond: to *Si (a back bond); the atom's end groups: X₃; the atom's bonds to the solid: 1; the earlier steps: 2 × HX)", "what_changes": "the halogen X", "here": "Br"}], "method": "The structures were to be converged with r²SCAN+rVV10 on a slab, in VASP 6.6.1, after any search for them with a learned potential.", "no_result": "The step wasn't searched, since the product of the earlier step (*Si)(*SiH)SiBr₂ + HBr(g) → (*Si)SiBr₃ + *SiH₂ rearranged as it relaxed. ", "run_times": ["r²SCAN+rVV10 relaxation in VASP, with the learned potential PET-MAD choosing the steps (84 atoms): 558 s on 16 vCPUs (AMD EPYC).", "r²SCAN+rVV10 single point in VASP, after a rough start in RPBE, 7 runs (84 to 88 atoms): 206 to 386 s each on 32 vCPUs (AMD EPYC, Intel Xeon).", "search for the lowest product with the learned potential PET-MAD and D3(BJ), 3 runs (86 to 88 atoms): 214 to 366 s each on 16 vCPUs (AMD EPYC).", "r²SCAN+rVV10 relaxation in VASP, with the learned potential PET-MAD choosing the steps, 6 runs (84 to 88 atoms): 258 to 644 s each on 32 vCPUs (AMD EPYC, Intel Xeon).", "r²SCAN+rVV10 relaxation of a molecule in VASP, with the learned potential PET-MAD choosing the steps (2 atoms): 61 s on 8 vCPUs (AMD EPYC).", "r²SCAN+rVV10 single point of a molecule in VASP, after a rough start in RPBE (2 atoms): 95 s on 8 vCPUs (AMD EPYC)."]}